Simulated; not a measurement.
{"series": "Reactions with SiH2 in the gas: insertion, at a precursor's H", "what_changes": "the precursor, which may be a fragment of one or the product of its earlier exchanges, and may never have been made", "about": "These values are gathered from the members' own records, and the series may have further members that aren't given here. A pair of members is compared in the methods that have both. The methods disagree on it if two put it in opposite orders, each by more than any stated margin, and it's otherwise too close to tell if one is within that margin. Signs are counted likewise. A percentage is null where the mean size is within the margin. Agreement between methods doesn't show that they're right.", "quantities": [{"quantity": "the reaction's enthalpy at 298 K, in kJ/mol", "methods_and_checks": ["Single points in def2-TZVPD in PySCF, on ωB97X-D3(BJ) structures (or in a few cases ωB97X-V's) that the learned potential OrbMol-v2 proposed, with harmonic thermal terms. Each is one reaction of free molecules in the gas, which was listed by rule, and the pair may react faster in another way. Against measurements on small molecules, ωB97M-V missed three of our five marks. Its reaction enthalpies are off by 7 kJ/mol on average (8%) in 27 cases with no transition metal, which passed, and by 20 (24%) in 14 with one, which missed. Its 16 rates of abstraction are off threefold on average, which passed. Its 12 other rates are off twentyfold, and their changes between like cases by 106%, which missed. The worst are its only two of transition metals: Ti(NMe2)4 with NH3 is ten million times too slow, for no known reason, and Fe(CO)4 with H2, which changes spin, 20,000 times too fast. Its 20 activation energies are off by 7 kJ/mol (42%), which missed. In that order CCSD(T), which lacks that Ti case, is off by 6%, 16%, elevenfold, eightfold and 21%. Four more cases have no calculated rate. Nearly all the rates are of silanes and germanes, and none is of Mo, W, Ru, Rh or Ir, nor of an exchange between centres, a silylation, an addition to an oxo or a transfer of O."], "members": [{"member": "AlH(CH3)2 + SiH2 → Al(SiH3)(CH3)2", "note": "Its own record has doubts.", "ωB97M-V": -219.1, "PW6B95-D3(BJ)": -235.8, "PBE0-D3(BJ)": -250.7, "r²SCAN-D4": -253.3}, {"member": "CoH(PF3)4 + SiH2 → Co(SiH3)(PF3)4", "ωB97M-V": -244.1, "PW6B95-D3(BJ)": -260.2, "PBE0-D3(BJ)": -266.6, "r²SCAN-D4": -276.9}, {"member": "GeH4 + SiH2 → GeH3SiH3", "note": "Its own record has doubts.", "ωB97M-V": -233.9, "PW6B95-D3(BJ)": -245.9, "PBE0-D3(BJ)": -258.5, "r²SCAN-D4": -263.6}, {"member": "IrH(CO)4 + SiH2 → Ir(SiH3)(CO)4", "ωB97M-V": -257.9, "PW6B95-D3(BJ)": -267.8, "PBE0-D3(BJ)": -279.0, "r²SCAN-D4": -283.7}, {"member": "IrH(PF3)4 + SiH2 → Ir(SiH3)(PF3)4", "ωB97M-V": -260.4, "PW6B95-D3(BJ)": -272.1, "PBE0-D3(BJ)": -279.9, "r²SCAN-D4": -282.9}, {"member": "MoH2(EtCp)2 + SiH2 → MoH(EtCp)2(SiH3) (EtCp is ethylcyclopentadienyl, C7H9)", "note": "Its own record has doubts.", "ωB97M-V": -267.4, "PW6B95-D3(BJ)": -283.5, "PBE0-D3(BJ)": -288.2, "r²SCAN-D4": -283.6}, {"member": "MoH2Cp2 + SiH2 → MoH(SiH3)Cp2 (Cp is cyclopentadienyl, C5H5)", "note": "Its own record has doubts.", "ωB97M-V": -262.7, "PW6B95-D3(BJ)": -276.7, "PBE0-D3(BJ)": -283.4, "r²SCAN-D4": -280.2}, {"member": "MoHCp(CO)3 + SiH2 → Mo(SiH3)Cp(CO)3 (Cp is cyclopentadienyl, C5H5)", "note": "Its own record has doubts.", "ωB97M-V": -261.7, "PW6B95-D3(BJ)": -277.5, "PBE0-D3(BJ)": -286.6, "r²SCAN-D4": -289.8}, {"member": "NbH3Cp2 + SiH2 → NbH2(SiH3)Cp2 (Cp is cyclopentadienyl, C5H5)", "note": "Its own record has doubts.", "ωB97M-V": -267.4, "PW6B95-D3(BJ)": -284.9, "PBE0-D3(BJ)": -292.0, "r²SCAN-D4": -288.8}, {"member": "RhH(CO)4 + SiH2 → Rh(SiH3)(CO)4", "note": "Its own record has doubts.", "ωB97M-V": -263.0, "PW6B95-D3(BJ)": -275.0, "PBE0-D3(BJ)": -286.0, "r²SCAN-D4": -292.3}, {"member": "RhH(PF3)4 + SiH2 → Rh(SiH3)(PF3)4", "note": "Its own record has doubts.", "ωB97M-V": -262.2, "PW6B95-D3(BJ)": -275.6, "PBE0-D3(BJ)": -282.9, "r²SCAN-D4": -287.3}, {"member": "Si2H6 + SiH2 → Si3H8", "ωB97M-V": -223.5, "PW6B95-D3(BJ)": -238.3, "PBE0-D3(BJ)": -253.0, "r²SCAN-D4": -256.5}, {"member": "SiH(CH3)3 + SiH2 → CH3Si(CH3)2SiH3", "note": "Its own record has doubts.", "ωB97M-V": -215.0, "PW6B95-D3(BJ)": -229.4, "PBE0-D3(BJ)": -244.7, "r²SCAN-D4": -247.3}, {"member": "SiH(N(CH3)2)3 + SiH2 → CH3N(CH3)Si(N(CH3)2)(SiH3)N(CH3)CH3", "note": "Its own record has doubts.", "ωB97M-V": -211.3, "PW6B95-D3(BJ)": -227.4, "PBE0-D3(BJ)": -240.9, "r²SCAN-D4": -243.6}, {"member": "SiH2(CH3)2 + SiH2 → CH3SiH(CH3)SiH3", "note": "Its own record has doubts.", "ωB97M-V": -215.3, "PW6B95-D3(BJ)": -229.8, "PBE0-D3(BJ)": -244.9, "r²SCAN-D4": -247.9}, {"member": "SiH2Cl2 + SiH2 → SiH3SiHCl2", "note": "Its own record has doubts.", "ωB97M-V": -217.8, "PW6B95-D3(BJ)": -232.6, "PBE0-D3(BJ)": -246.9, "r²SCAN-D4": -249.8}, {"member": "SiH2I2 + SiH2 → SiH3SiHI2", "note": "Its own record has doubts.", "ωB97M-V": -226.9, "PW6B95-D3(BJ)": -242.7, "PBE0-D3(BJ)": -256.5, "r²SCAN-D4": -258.7}, {"member": "SiH3CH3 + SiH2 → CH3SiH2SiH3", "note": "Its own record has doubts.", "ωB97M-V": -216.4, "PW6B95-D3(BJ)": -230.9, "PBE0-D3(BJ)": -245.8, "r²SCAN-D4": -249.2}, {"member": "SiH3N(CH3)2 + SiH2 → CH3N(CH3)SiH2SiH3", "note": "Its own record has doubts.", "ωB97M-V": -214.6, "PW6B95-D3(BJ)": -229.2, "PBE0-D3(BJ)": -243.8, "r²SCAN-D4": -246.9}, {"member": "SiH4 + SiH2 → Si2H6", "note": "Its own record has doubts.", "ωB97M-V": -217.9, "PW6B95-D3(BJ)": -232.4, "PBE0-D3(BJ)": -247.2, "r²SCAN-D4": -250.8}, {"member": "SiHCl3 + SiH2 → SiH3SiCl3", "note": "Its own record has doubts.", "ωB97M-V": -221.1, "PW6B95-D3(BJ)": -236.0, "PBE0-D3(BJ)": -250.1, "r²SCAN-D4": -252.7}, {"member": "TaH3Cp2 + SiH2 → TaH2(SiH3)Cp2 (Cp is cyclopentadienyl, C5H5)", "note": "Its own record has doubts.", "ωB97M-V": -261.9, "PW6B95-D3(BJ)": -277.5, "PBE0-D3(BJ)": -287.1, "r²SCAN-D4": -283.9}, {"member": "WH2Cp2 + SiH2 → WH(SiH3)Cp2 (Cp is cyclopentadienyl, C5H5)", "note": "Its own record has doubts.", "ωB97M-V": -256.4, "PW6B95-D3(BJ)": -270.2, "PBE0-D3(BJ)": -278.0, "r²SCAN-D4": -275.7}], "agreement": {"margin": 4.0, "all methods": {"on_each_member's_sign": {"agree": 23, "disagree": 0}, "on_each_pair's_order": {"agree": 187, "disagree": 2, "too_close_to_tell": 64}}, "PW6B95-D3(BJ) against ωB97M-V": {"on_each_member's_sign": {"agree": 23, "disagree": 0}, "on_each_pair's_order": {"agree": 202, "disagree": 0, "too_close_to_tell": 51}, "mean_difference": -14.5, "mean_absolute_difference_as_percent_of_the_mean_size": 6.1, "mean_absolute_difference_in_changes_between_members_as_percent_of_their_mean_size": 8.0}, "PBE0-D3(BJ) against ωB97M-V": {"on_each_member's_sign": {"agree": 23, "disagree": 0}, "on_each_pair's_order": {"agree": 199, "disagree": 0, "too_close_to_tell": 54}, "mean_difference": -25.9, "mean_absolute_difference_as_percent_of_the_mean_size": 10.8, "mean_absolute_difference_in_changes_between_members_as_percent_of_their_mean_size": 18.2}, "r²SCAN-D4 against ωB97M-V": {"on_each_member's_sign": {"agree": 23, "disagree": 0}, "on_each_pair's_order": {"agree": 189, "disagree": 2, "too_close_to_tell": 62}, "mean_difference": -28.2, "mean_absolute_difference_as_percent_of_the_mean_size": 11.8, "mean_absolute_difference_in_changes_between_members_as_percent_of_their_mean_size": 25.2}}}, {"quantity": "the enthalpy of the fastest path's highest saddle over the free reactants at 298 K, in kJ/mol", "methods_and_checks": ["Single points in def2-TZVPD in PySCF, on ωB97X-D3(BJ) structures (or in a few cases ωB97X-V's) that the learned potential OrbMol-v2 proposed, with harmonic thermal terms. Each is one reaction of free molecules in the gas, which was listed by rule, and the pair may react faster in another way. Against measurements on small molecules, ωB97M-V missed three of our five marks. Its reaction enthalpies are off by 7 kJ/mol on average (8%) in 27 cases with no transition metal, which passed, and by 20 (24%) in 14 with one, which missed. Its 16 rates of abstraction are off threefold on average, which passed. Its 12 other rates are off twentyfold, and their changes between like cases by 106%, which missed. The worst are its only two of transition metals: Ti(NMe2)4 with NH3 is ten million times too slow, for no known reason, and Fe(CO)4 with H2, which changes spin, 20,000 times too fast. Its 20 activation energies are off by 7 kJ/mol (42%), which missed. In that order CCSD(T), which lacks that Ti case, is off by 6%, 16%, elevenfold, eightfold and 21%. Four more cases have no calculated rate. Nearly all the rates are of silanes and germanes, and none is of Mo, W, Ru, Rh or Ir, nor of an exchange between centres, a silylation, an addition to an oxo or a transfer of O."], "members": [{"member": "MoH2(EtCp)2 + SiH2 → MoH(EtCp)2(SiH3) (EtCp is ethylcyclopentadienyl, C7H9)", "note": "Its own record has doubts.", "ωB97M-V": -75.4, "PW6B95-D3(BJ)": -105.5, "PBE0-D3(BJ)": -111.4, "r²SCAN-D4": -115.8}, {"member": "MoH2Cp2 + SiH2 → MoH(SiH3)Cp2 (Cp is cyclopentadienyl, C5H5)", "note": "Its own record has doubts.", "ωB97M-V": -65.0, "PW6B95-D3(BJ)": -93.6, "PBE0-D3(BJ)": -100.8, "r²SCAN-D4": -106.5}, {"member": "MoHCp(CO)3 + SiH2 → Mo(SiH3)Cp(CO)3 (Cp is cyclopentadienyl, C5H5)", "note": "Its own record has doubts.", "ωB97M-V": -57.1, "PW6B95-D3(BJ)": -88.8, "PBE0-D3(BJ)": -92.1, "r²SCAN-D4": -102.7}, {"member": "NbH3Cp2 + SiH2 → NbH2(SiH3)Cp2 (Cp is cyclopentadienyl, C5H5)", "note": "Its own record has doubts.", "ωB97M-V": -92.1, "PW6B95-D3(BJ)": -116.5, "PBE0-D3(BJ)": -121.3, "r²SCAN-D4": -123.7}, {"member": "RhH(CO)4 + SiH2 → Rh(SiH3)(CO)4", "note": "Its own record has doubts.", "ωB97M-V": -36.8, "PW6B95-D3(BJ)": -49.7, "PBE0-D3(BJ)": -55.5, "r²SCAN-D4": -56.4}, {"member": "RhH(PF3)4 + SiH2 → Rh(SiH3)(PF3)4", "note": "Its own record has doubts.", "ωB97M-V": -39.3, "PW6B95-D3(BJ)": -61.3, "PBE0-D3(BJ)": -69.0, "r²SCAN-D4": -74.2}, {"member": "SiH(CH3)3 + SiH2 → CH3Si(CH3)2SiH3", "note": "Its own record has doubts.", "ωB97M-V": -60.4, "PW6B95-D3(BJ)": -76.0, "PBE0-D3(BJ)": -88.9, "r²SCAN-D4": -93.7}, {"member": "SiH(N(CH3)2)3 + SiH2 → CH3N(CH3)Si(N(CH3)2)(SiH3)N(CH3)CH3", "note": "Its own record has doubts.", "ωB97M-V": -67.5, "PW6B95-D3(BJ)": -84.8, "PBE0-D3(BJ)": -93.8, "r²SCAN-D4": -97.9}, {"member": "SiH2(CH3)2 + SiH2 → CH3SiH(CH3)SiH3", "note": "Its own record has doubts.", "ωB97M-V": -60.1, "PW6B95-D3(BJ)": -75.5, "PBE0-D3(BJ)": -87.8, "r²SCAN-D4": -92.1}, {"member": "SiH3CH3 + SiH2 → CH3SiH2SiH3", "note": "Its own record has doubts.", "ωB97M-V": -53.1, "PW6B95-D3(BJ)": -68.8, "PBE0-D3(BJ)": -80.6, "r²SCAN-D4": -84.8}, {"member": "SiH4 + SiH2 → Si2H6", "note": "Its own record has doubts.", "ωB97M-V": -34.7, "PW6B95-D3(BJ)": -44.8, "PBE0-D3(BJ)": -51.4, "r²SCAN-D4": -51.6}, {"member": "SiHCl3 + SiH2 → SiH3SiCl3", "note": "Its own record has doubts.", "ωB97M-V": -19.4, "PW6B95-D3(BJ)": -29.2, "PBE0-D3(BJ)": -34.7, "r²SCAN-D4": -34.6}, {"member": "TaH3Cp2 + SiH2 → TaH2(SiH3)Cp2 (Cp is cyclopentadienyl, C5H5)", "note": "Its own record has doubts.", "ωB97M-V": -103.1, "PW6B95-D3(BJ)": -124.0, "PBE0-D3(BJ)": -128.9, "r²SCAN-D4": -129.3}, {"member": "WH2Cp2 + SiH2 → WH(SiH3)Cp2 (Cp is cyclopentadienyl, C5H5)", "note": "Its own record has doubts.", "ωB97M-V": -62.1, "PW6B95-D3(BJ)": -90.2, "PBE0-D3(BJ)": -98.0, "r²SCAN-D4": -103.3}], "agreement": {"margin": 4.0, "all methods": {"on_each_member's_sign": {"agree": 14, "disagree": 0}, "on_each_pair's_order": {"agree": 77, "disagree": 2, "too_close_to_tell": 12}}, "PW6B95-D3(BJ) against ωB97M-V": {"on_each_member's_sign": {"agree": 14, "disagree": 0}, "on_each_pair's_order": {"agree": 78, "disagree": 1, "too_close_to_tell": 12}, "mean_difference": -20.2, "mean_absolute_difference_as_percent_of_the_mean_size": 34.2, "mean_absolute_difference_in_changes_between_members_as_percent_of_their_mean_size": 34.3}, "PBE0-D3(BJ) against ωB97M-V": {"on_each_member's_sign": {"agree": 14, "disagree": 0}, "on_each_pair's_order": {"agree": 79, "disagree": 1, "too_close_to_tell": 11}, "mean_difference": -27.7, "mean_absolute_difference_as_percent_of_the_mean_size": 47.0, "mean_absolute_difference_in_changes_between_members_as_percent_of_their_mean_size": 30.8}, "r²SCAN-D4 against ωB97M-V": {"on_each_member's_sign": {"agree": 14, "disagree": 0}, "on_each_pair's_order": {"agree": 77, "disagree": 2, "too_close_to_tell": 12}, "mean_difference": -31.5, "mean_absolute_difference_as_percent_of_the_mean_size": 53.3, "mean_absolute_difference_in_changes_between_members_as_percent_of_their_mean_size": 42.2}}}]}